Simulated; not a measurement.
{"series": "Adsorption of the radicals CH3, NH2, OH and F on θ-TaN(0001), with a full layer of NH in the places of the next N, beyond DFT", "what_changes": "the element", "about": "These values are gathered from the members' own records, and the series may have further members that aren't given here. A pair of members is compared in the methods that have both. The methods disagree on it if two put it in opposite orders, each by more than any stated margin, and it's otherwise too close to tell if one is within that margin. Signs are counted likewise. A percentage is null where the mean size is within the margin. Agreement between methods doesn't show that they're right.", "quantities": [{"quantity": "adsorption energy, in eV", "methods_and_checks": ["Plane-wave PAW DFT, with one adsorbate in a periodic slab's cell. A learned potential proposed the poses, r²SCAN+rVV10 relaxed the best, and the other functionals took its lowest structure, which they relaxed again on metals and left as it was elsewhere, so another form may be lower in them. Each value is for the lowest structure found in which the adsorbate stays whole, counted from the clean slab and the free adsorbate, and is negative for binding. A member that reacted in every start, or in effect in its lowest structure, is missing. Reactions weren't searched for and no barrier was calculated, so a member with no remark on a lower product may be only metastable too. Members can also differ in their cell, as each one's coverage shows, and unlike surfaces in their slab's thickness and in how fully they're ended. The methods beyond DFT are single points on r²SCAN+rVV10's structures. The RPA takes the whole slab and PBEsol's orbitals, and rSE adds renormalised single excitations. A CCSD(T)-corrected value is RPA+rSE's on the slab, or failing that r²SCAN+rVV10's, plus CCSD(T)'s difference from it on a capped cluster."], "members": [{"member": "NH2", "note": "1.1 per nm²; N bonded to the surface's N at 1.42 Å, hydrogen-bonded, with 1 N–H bond of the slab opened; the search also met a lower product of a reaction, at -1.83 eV in r²SCAN+rVV10; in r²SCAN+rVV10 its class is unchecked against measurements; its own record has a doubt; in RPA its class is unchecked against measurements", "RPA": -0.9, "r²SCAN+rVV10": -1.03, "rev-vdW-DF2": -1.15, "vdW-DF2": -0.5, "RPBE": -0.48}, {"member": "OH", "note": "1.1 per nm²; O bonded to the surface's Ta at 1.96 Å, with 3 Ta–N bonds of the slab opened; the search also met a lower product of a reaction, at -2.51 eV in r²SCAN+rVV10; in r²SCAN+rVV10 its class is unchecked against measurements; its own record has a doubt; in RPA its class is unchecked against measurements", "RPA": -1.46, "r²SCAN+rVV10": -2.09, "rev-vdW-DF2": -2.19, "vdW-DF2": -2.57, "RPBE": -1.91}, {"member": "F", "note": "1.1 per nm²; F bonded to the surface's Ta at 1.92 Å, with 3 Ta–N bonds of the slab opened; the search also met a lower product of a reaction, at -3.56 eV in r²SCAN+rVV10; in r²SCAN+rVV10 its class is unchecked against measurements; its own record has a doubt; in RPA its class is unchecked against measurements; a value beyond DFT has a doubt", "RPA": -2.59, "r²SCAN+rVV10": -3.5, "rev-vdW-DF2": -3.62, "vdW-DF2": -4.02, "RPBE": -3.38}], "agreement": {"margin": 0.05, "all methods": {"on_each_member's_sign": {"agree": 3, "disagree": 0}, "on_each_pair's_order": {"agree": 3, "disagree": 0}}, "r²SCAN+rVV10 against RPA": {"on_each_member's_sign": {"agree": 3, "disagree": 0}, "on_each_pair's_order": {"agree": 3, "disagree": 0}, "mean_difference": -0.557, "mean_absolute_difference_as_percent_of_the_mean_size": 33.7, "mean_absolute_difference_in_changes_between_members_as_percent_of_their_mean_size": 46.2}, "rev-vdW-DF2 against RPA": {"on_each_member's_sign": {"agree": 3, "disagree": 0}, "on_each_pair's_order": {"agree": 3, "disagree": 0}, "mean_difference": -0.67, "mean_absolute_difference_as_percent_of_the_mean_size": 40.6, "mean_absolute_difference_in_changes_between_members_as_percent_of_their_mean_size": 46.2}, "vdW-DF2 against RPA": {"on_each_member's_sign": {"agree": 3, "disagree": 0}, "on_each_pair's_order": {"agree": 3, "disagree": 0}, "mean_difference": -0.713, "mean_absolute_difference_as_percent_of_the_mean_size": 59.4, "mean_absolute_difference_in_changes_between_members_as_percent_of_their_mean_size": 108.3}, "RPBE against RPA": {"on_each_member's_sign": {"agree": 3, "disagree": 0}, "on_each_pair's_order": {"agree": 3, "disagree": 0}, "mean_difference": -0.273, "mean_absolute_difference_as_percent_of_the_mean_size": 33.5, "mean_absolute_difference_in_changes_between_members_as_percent_of_their_mean_size": 71.6}}}]}